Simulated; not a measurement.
{"series": "Wet etching by NH₂O⁻, with 3 further water molecules: Ge–H, with H or SiH₃ on the centre", "what_changes": "the number of SiH₃ groups on the centre", "about": "These values are gathered from the members' own records, and the series may have further members that aren't given here. A pair of members is compared in the methods that have both. The methods disagree on it if two put it in opposite orders, each by more than any stated margin, and it's otherwise too close to tell if one is within that margin. Signs are counted likewise. A percentage is null where the mean size is within the margin. Agreement between methods doesn't show that they're right.", "quantities": [{"quantity": "the free-energy barrier at 25 °C, in kJ/mol, as the largest rise from the separate reactants, their complex or an intermediate", "methods_and_checks": ["Each cluster is a free molecule, whose name gives the bond that breaks after a dash, or as atoms 1 and 2 of its SMILES, and one step's rate isn't a film's etch rate. The functionals' values are def2-TZVPD single points by PySCF 2.15.1, in SMD water unless another continuum is named, on B3LYP-D4's structures, which a learned potential proposed, and with B3LYP-D4's vibrations. Any CCSD(T) is Psi4 1.11's DLPNO, with MP2's correction to the basis limit and ωB97M-V's solvation. The separate reactants are the cluster alone, and the etchant with its waters, each at 1 mol/L but for water, which is pure. Every method's barrier is along the path whose top is the lowest found by ωB97M-V, though it may start from a minimum beside that path, and every method's highest free energy is on that same path, which needn't be the lowest by the other methods. These calculations missed their check against measurements. ωB97M-V's barriers are 13 kJ/mol (17%) off on average for molecules in water, and order 49 of 53 clearly different pairs rightly, but its differences are about as far off as the measured ones are large. Against films' etch rates it's 27 kJ/mol (30%) off for Si, Ge and their compounds, and 44 (54%) too low for metals' oxides. It orders only 24 of 35 clear pairs of films rightly, and wrongly makes nitride faster than silica in dilute HF, and Ge slower than Si in H₂O₂."], "members": [{"member": "GeH₃–H", "note": "Direct. Its record lists a doubt.", "ωB97M-V": 125.0, "PBE0-D3(BJ)": 129.6, "r²SCAN-D4": 129.0, "LC-ωPBE-D3(BJ)": 133.1, "CCSD(T)": 136.2, "ωB97M-V in C-PCM": 130.4}, {"member": "GeH₂(SiH₃)–H", "note": "Associative.", "ωB97M-V": 130.8, "PBE0-D3(BJ)": 125.3, "r²SCAN-D4": 116.9, "LC-ωPBE-D3(BJ)": 135.5, "CCSD(T)": 146.1, "ωB97M-V in C-PCM": 128.8}, {"member": "GeH(SiH₃)₂–H", "note": "Direct.", "ωB97M-V": 130.5, "PBE0-D3(BJ)": 130.3, "r²SCAN-D4": 119.2, "LC-ωPBE-D3(BJ)": 137.6, "ωB97M-V in C-PCM": 129.2}, {"member": "Ge(SiH₃)₃–H", "note": "Associative.", "ωB97M-V": 134.0, "PBE0-D3(BJ)": 132.5, "r²SCAN-D4": 122.1, "LC-ωPBE-D3(BJ)": 139.8, "ωB97M-V in C-PCM": 135.7}], "agreement": {"margin": 4.0, "all methods": {"on_each_member's_sign": {"agree": 4, "disagree": 0}, "on_each_pair's_order": {"agree": 0, "disagree": 3, "too_close_to_tell": 3}}, "PBE0-D3(BJ) against ωB97M-V": {"on_each_member's_sign": {"agree": 4, "disagree": 0}, "on_each_pair's_order": {"agree": 0, "disagree": 1, "too_close_to_tell": 5}, "mean_difference": -0.65, "mean_absolute_difference_as_percent_of_the_mean_size": 2.3, "mean_absolute_difference_in_changes_between_members_as_percent_of_their_mean_size": 115.8}, "r²SCAN-D4 against ωB97M-V": {"on_each_member's_sign": {"agree": 4, "disagree": 0}, "on_each_pair's_order": {"agree": 0, "disagree": 3, "too_close_to_tell": 3}, "mean_difference": -8.28, "mean_absolute_difference_as_percent_of_the_mean_size": 7.9, "mean_absolute_difference_in_changes_between_members_as_percent_of_their_mean_size": 198.9}, "LC-ωPBE-D3(BJ) against ωB97M-V": {"on_each_member's_sign": {"agree": 4, "disagree": 0}, "on_each_pair's_order": {"agree": 2, "disagree": 0, "too_close_to_tell": 4}, "mean_difference": 6.42, "mean_absolute_difference_as_percent_of_the_mean_size": 4.9, "mean_absolute_difference_in_changes_between_members_as_percent_of_their_mean_size": 42.1}, "ωB97M-V in C-PCM against ωB97M-V": {"on_each_member's_sign": {"agree": 4, "disagree": 0}, "on_each_pair's_order": {"agree": 1, "disagree": 0, "too_close_to_tell": 5}, "mean_difference": 0.95, "mean_absolute_difference_as_percent_of_the_mean_size": 2.0, "mean_absolute_difference_in_changes_between_members_as_percent_of_their_mean_size": 92.3}, "CCSD(T) against ωB97M-V": {"on_each_member's_sign": {"agree": 2, "disagree": 0}, "on_each_pair's_order": {"agree": 1, "disagree": 0}, "mean_difference": 13.2, "mean_absolute_difference_as_percent_of_the_mean_size": 10.4, "mean_absolute_difference_in_changes_between_members_as_percent_of_their_mean_size": 70.7}}}, {"quantity": "the path's highest free energy above the separate reactants at 25 °C, in kJ/mol", "methods_and_checks": ["Each cluster is a free molecule, whose name gives the bond that breaks after a dash, or as atoms 1 and 2 of its SMILES, and one step's rate isn't a film's etch rate. The functionals' values are def2-TZVPD single points by PySCF 2.15.1, in SMD water unless another continuum is named, on B3LYP-D4's structures, which a learned potential proposed, and with B3LYP-D4's vibrations. Any CCSD(T) is Psi4 1.11's DLPNO, with MP2's correction to the basis limit and ωB97M-V's solvation. The separate reactants are the cluster alone, and the etchant with its waters, each at 1 mol/L but for water, which is pure. Every method's barrier is along the path whose top is the lowest found by ωB97M-V, though it may start from a minimum beside that path, and every method's highest free energy is on that same path, which needn't be the lowest by the other methods. These calculations missed their check against measurements. ωB97M-V's barriers are 13 kJ/mol (17%) off on average for molecules in water, and order 49 of 53 clearly different pairs rightly, but its differences are about as far off as the measured ones are large. Against films' etch rates it's 27 kJ/mol (30%) off for Si, Ge and their compounds, and 44 (54%) too low for metals' oxides. It orders only 24 of 35 clear pairs of films rightly, and wrongly makes nitride faster than silica in dilute HF, and Ge slower than Si in H₂O₂."], "members": [{"member": "GeH₃–H", "ωB97M-V": 125.0, "PBE0-D3(BJ)": 129.6, "r²SCAN-D4": 129.0, "LC-ωPBE-D3(BJ)": 133.1, "CCSD(T)": 136.2, "ωB97M-V in C-PCM": 130.4}, {"member": "GeH₂(SiH₃)–H", "ωB97M-V": 130.8, "PBE0-D3(BJ)": 125.3, "r²SCAN-D4": 116.9, "LC-ωPBE-D3(BJ)": 135.5, "CCSD(T)": 146.1, "ωB97M-V in C-PCM": 128.8}, {"member": "GeH(SiH₃)₂–H", "ωB97M-V": 130.5, "PBE0-D3(BJ)": 130.3, "r²SCAN-D4": 119.2, "LC-ωPBE-D3(BJ)": 137.6, "ωB97M-V in C-PCM": 129.2}, {"member": "Ge(SiH₃)₃–H", "ωB97M-V": 134.0, "PBE0-D3(BJ)": 132.5, "r²SCAN-D4": 122.1, "LC-ωPBE-D3(BJ)": 139.8, "ωB97M-V in C-PCM": 135.7}], "agreement": {"margin": 4.0, "all methods": {"on_each_member's_sign": {"agree": 4, "disagree": 0}, "on_each_pair's_order": {"agree": 0, "disagree": 3, "too_close_to_tell": 3}}, "PBE0-D3(BJ) against ωB97M-V": {"on_each_member's_sign": {"agree": 4, "disagree": 0}, "on_each_pair's_order": {"agree": 0, "disagree": 1, "too_close_to_tell": 5}, "mean_difference": -0.65, "mean_absolute_difference_as_percent_of_the_mean_size": 2.3, "mean_absolute_difference_in_changes_between_members_as_percent_of_their_mean_size": 115.8}, "r²SCAN-D4 against ωB97M-V": {"on_each_member's_sign": {"agree": 4, "disagree": 0}, "on_each_pair's_order": {"agree": 0, "disagree": 3, "too_close_to_tell": 3}, "mean_difference": -8.28, "mean_absolute_difference_as_percent_of_the_mean_size": 7.9, "mean_absolute_difference_in_changes_between_members_as_percent_of_their_mean_size": 198.9}, "LC-ωPBE-D3(BJ) against ωB97M-V": {"on_each_member's_sign": {"agree": 4, "disagree": 0}, "on_each_pair's_order": {"agree": 2, "disagree": 0, "too_close_to_tell": 4}, "mean_difference": 6.42, "mean_absolute_difference_as_percent_of_the_mean_size": 4.9, "mean_absolute_difference_in_changes_between_members_as_percent_of_their_mean_size": 42.1}, "ωB97M-V in C-PCM against ωB97M-V": {"on_each_member's_sign": {"agree": 4, "disagree": 0}, "on_each_pair's_order": {"agree": 1, "disagree": 0, "too_close_to_tell": 5}, "mean_difference": 0.95, "mean_absolute_difference_as_percent_of_the_mean_size": 2.0, "mean_absolute_difference_in_changes_between_members_as_percent_of_their_mean_size": 92.3}, "CCSD(T) against ωB97M-V": {"on_each_member's_sign": {"agree": 2, "disagree": 0}, "on_each_pair's_order": {"agree": 1, "disagree": 0}, "mean_difference": 13.2, "mean_absolute_difference_as_percent_of_the_mean_size": 10.4, "mean_absolute_difference_in_changes_between_members_as_percent_of_their_mean_size": 70.7}}}]}